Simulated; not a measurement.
{"formula": "K2TcO4", "space_group": "C2/m", "property": "Bader charges", "method": {"name": "r²SCAN, with Bader's analysis of the density", "program": "our DFT code", "known_error": "In our tests on over 100 crystals, our DFT code's and VASP's mean charges of an element differed by 0.01 e in the median, and by about 0.3 e at most, in perchlorates, where our DFT code's match a calculation with all the electrons."}, "notes": ["A Bader charge is not an oxidation state: in a salt it's usually smaller, and in an alloy it also counts how the atoms share the space.", "Our own script averages the atoms' charges, and gives any maximum of the density on a bond between two like atoms of a non-metal or metalloid to those atoms.", "The remaining notes are on the crystal's structure and ground state.", "r²SCAN can choose the wrong magnetic order, or give one to a crystal that really has none."], "caution": "The crystal's structure or ground state is in some doubt; see the notes after the results.", "values": {"mean_charges_e": {"K": 0.87, "Tc": 2.34, "O": -1.02}, "mean_basin_volumes_Å3": {"K": 19.6, "Tc": 12.7, "O": 18.4}}, "structure": {"cell": {"a": 12.445, "b": 6.06, "c": 7.441, "beta": 116.22}, "sites": [["K", "4i", 0.0129, 0, 0.2357], ["K", "4i", 0.3445, 0, 0.2478], ["Tc", "4i", 0.3225, 0, 0.7713], ["O", "4i", 0.1647, 0, 0.6319], ["O", "4i", 0.4149, 0, 0.6468], ["O", "8j", 0.1444, 0.2538, 0.0869]], "relaxed_in": "r²SCAN", "starting_structure": "a guess, made by putting other elements into another crystal's structure, and relaxing or resizing it with learned potentials"}, "ground_state": {"method": "r²SCAN", "program": "our DFT code", "energy_above_hull_meV_per_atom": 0, "magnetic_order": "antiferromagnetic"}, "notes_on_the_results": {"notes": ["The remaining notes are on the crystal's structure and ground state.", "Without a U, the gap in r²SCAN of a compound with moments on an open d shell can be several times too narrow."]}, "run_times": {"this_property": ["Our DFT code, r²SCAN single point with Bader charges (28 atoms, 108 k-points, spin-polarised): 3.0 min on 16 vCPUs (Intel Xeon)."]}}